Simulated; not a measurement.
{"property": "nucleation of a metal on a surface: a small cluster, flat against heaped", "metal": "Zn", "atoms": 2, "substrate": "bare TaC(100)", "series": ["Zn clusters on bare TaC(100), by the number of atoms", "Clusters of 2 atoms on bare TaC(100), by the metal", "Clusters of 2 Zn atoms, by the substrate"], "slab": "The slab was cut from the bulk crystal, with 4 atomic layers. The lowest 2 are held at the bulk's places. Its cell has 104 atoms. ", "method": "Plane-wave PAW DFT, with a dipole correction, a 3×3 k-mesh and 0.15 eV of Gaussian smearing, from which the energies are extrapolated to none. r²SCAN+rVV10 (cutoff 450 eV) chose the structures. RPBE (420 eV) and PBEsol (420 eV) relaxed those again wherever they give a value, with no wider search. All are on r²SCAN+rVV10's lattice. In the DFT code each final energy had a search for lower electronic states with collinear spins, which doesn't try every magnetic order. There is no spin–orbit, zero-point or thermal term, and no vibrations were calculated. The free atom is in each method's lowest state, which needn't be the real atom's.", "search": "The learned potentials PET-MAD-S v1.6.0 and PET-OMat-S v1.0.0 (with D3) and a third one relaxed 350 random, grown and altered starts, and any that split or came within 4.3 Å of its periodic image was dropped. r²SCAN+rVV10 at 450 eV on a 2×2 k-mesh shifted off Γ began to relax 12 of their low structures, and went on with 8, of which 4 had the full settings. A potential also chose some of the relaxations' steps, but every structure here ends on DFT's own forces (at most 0.06 eV/Å, or 0.08 in the other relaxed methods).", "definitions": "A cluster is heaped if an atom sits on top of others, or stands over 1.2 Å above one and clearly further from the slab, so an upright one counts. Any other is called flat, and can be tilted, puckered or even three-dimensional. Either may be a saddle. One under which a bond of the slab has parted counts apart, as reacted. Reactions, alloying and defects weren't searched for. But for their difference, the energies are of the lower of flat and heaped, and a positive binding is a gain.", "known_errors": "This method missed our own marks against measurements. In r²SCAN+rVV10, dimers' binding on metals had a median error of 47% (0.09 eV; always guessing the measured median gives 34%), too strong in 6 of 14, with the right sign in 10 of 11 changes over 0.1 eV. Lone atoms' binding, nearly all on metals, had a median error of 26% (0.53 eV; always guessing the measured median gives 15%), too strong in 21 of 26, with the right sign in 48 of 62 changes over 0.1 eV. Whether the flat cluster of six is the lower gave the observed wetting in 50 of 59 pairs, and wrongly said 'wets' in 9 and 'does not wet' in 0, while guessing that metals alone are wetted gets 50. No nitride, silica or passivated face was among these. A search of twice the effort from another seed, on 25 random pairs of this sort, ended over 0.1 eV lower for 8 of 129 structures and as much higher for 1 (by at most 1.2 eV, or 11% of that one's binding against free atoms). It found 6 forms that the first hadn't, and missed 3. With a denser mesh (and a metal one layer thicker) or a wider sheet, the binding per atom of 12 clusters of four against free atoms moved by at most 0.09 eV (2%). Heaped less flat moved by at most 0.11 eV (10% of its mean size), but for one case whose new search missed the lowest heap, by 2.0 eV.", "energies_eV": {"heaped less flat, for the whole cluster (positive if flat is lower)": {"r²SCAN+rVV10": 1.09, "RPBE": 0.27, "PBEsol": 1.0}, "binding per atom, against lone adatoms": {"r²SCAN+rVV10": 0.33, "RPBE": 0.18, "PBEsol": 0.3}, "binding of the last atom, against a lone adatom": {"r²SCAN+rVV10": 0.65, "RPBE": 0.35, "PBEsol": 0.61}, "energy per atom over the bulk metal": {"r²SCAN+rVV10": 0.66, "RPBE": 0.47, "PBEsol": 0.62}, "binding per atom, against free atoms": {"r²SCAN+rVV10": 1.03, "RPBE": 0.27, "PBEsol": 0.96}}, "agreement_on_the_sign": {"heaped less flat, for the whole cluster (positive if flat is lower)": "all 3 methods agree", "binding per atom, against lone adatoms": "all 3 methods agree"}, "structures_in_r²SCAN+rVV10": {"surface_cell_ang": [[11.35, 0.0], [0.0, 11.35]], "flat": {"shape": "a line", "raised_atoms": 0, "distances_between_neighbours_ang": [2.46], "each_atom's_nearest_in_the_slab_ang": ["C 2.15", "C 2.08"], "heights_over_the_clean_slab's_highest_atom_but_H_ang": [1.99, 1.97], "largest_move_of_a_slab_atom_but_H_ang": 0.1, "bader_charge_e": 0.06, "atoms'_Hirshfeld_moments_muB": [0.0, 0.0], "moment_of_the_cell_muB": 0.0, "work_function_eV": 4.06, "binding_within_the_cluster_lifted_off_and_frozen_eV": -0.08, "binding_of_that_frozen_cluster_to_the_slab_eV": 2.13, "distance_to_its_periodic_image_ang": 9.5, "atoms_from_its_middle_ang": ["Zn -0.72 -0.99 0.01", "Zn 0.72 0.99 -0.01"], "nearest_slab_atoms_ang": ["C 0.51 0.84 -2.08", "C -1.23 -1.78 -1.93", "Ta -1.71 0.47 -2.13", "Ta 1.04 -1.37 -2.13", "Ta 2.74 1.31 -2.08", "Ta 0.10 3.07 -2.10"]}, "heaped": {"shape": "a line", "raised_atoms": 1, "distances_between_neighbours_ang": [2.64], "each_atom's_nearest_in_the_slab_ang": ["C 5.30", "Ta 2.70"], "heights_over_the_clean_slab's_highest_atom_but_H_ang": [5.11, 2.55], "largest_move_of_a_slab_atom_but_H_ang": 0.05, "bader_charge_e": 0.08, "atoms'_Hirshfeld_moments_muB": [0.0, 0.0], "moment_of_the_cell_muB": 0.0, "work_function_eV": 3.22, "binding_within_the_cluster_lifted_off_and_frozen_eV": 0.03, "binding_of_that_frozen_cluster_to_the_slab_eV": 0.93, "distance_to_its_periodic_image_ang": 11.1, "atoms_from_its_middle_ang": ["Zn -0.17 0.26 1.28", "Zn 0.17 -0.26 -1.28"], "nearest_slab_atoms_ang": ["Ta 0.35 -0.54 -3.96", "C -0.09 1.66 -3.83", "C -1.85 -0.98 -3.83"]}}, "lone_adatom": {"binding_against_the_free_atom_eV": {"r²SCAN+rVV10": 0.7, "RPBE": 0.1, "PBEsol": 0.65}, "in_r²SCAN+rVV10": {"each_atom's_nearest_in_the_slab_ang": ["C 2.34"], "heights_over_the_clean_slab's_highest_atom_but_H_ang": [2.12], "largest_move_of_a_slab_atom_but_H_ang": 0.05, "bader_charge_e": -0.03, "atoms'_Hirshfeld_moments_muB": [0.0], "moment_of_the_cell_muB": 0.0, "work_function_eV": 3.87}}, "free_atom's_unpaired_electrons": {"r²SCAN+rVV10": 0.0, "RPBE": 0.0, "PBEsol": 0.0}, "bulk_metal_cohesive_energy_eV": {"r²SCAN+rVV10": 1.69, "RPBE": 0.74, "PBEsol": 1.58}, "clean_slab_in_r²SCAN+rVV10": {"work_function_eV": 3.57}, "run_times": ["relaxations with a learned potential, and not DFT, 5 runs (105 to 106 atoms): 1 to 13 s each on one shared H100.", "search for a cluster's structures on the learned potential PET-MAD-S v1.6.0, 2 runs (105 to 106 atoms): 95 to 391 s each on 8 vCPUs (AMD EPYC, Intel Xeon).", "search for a cluster's structures on the learned potential PET-OMat-S v1.0.0, 2 runs (105 to 106 atoms): 162 to 216 s each on 8 vCPUs (AMD EPYC, Intel Xeon).", "r²SCAN+rVV10 points of a first look at a cluster, in the DFT code, 6 runs (105 to 106 atoms): 12 to 16 s each on one H100.", "r²SCAN+rVV10 points of a first look at a cluster (first steps chosen on PET-MAD-S v1.6.0, corrected to them), in the DFT code, 6 runs (105 to 106 atoms): 19 to 37 s each on one H100.", "r²SCAN+rVV10 points of a first look at a cluster (first steps chosen on PET-OMat-S v1.0.0, corrected to them), in the DFT code, 6 runs (105 to 106 atoms): 18 to 22 s each on one H100.", "r²SCAN+rVV10 points that relax a cluster (first steps chosen on PET-OMat-S v1.0.0, corrected to them), in the DFT code, 2 runs (105 to 106 atoms): 21 to 41 s each on one H100.", "r²SCAN+rVV10 points that relax a cluster (first steps chosen on PET-MAD-S v1.6.0, corrected to them), in the DFT code, 2 runs (105 to 106 atoms): 17 to 23 s each on one H100.", "r²SCAN+rVV10 points that relax a cluster, with the search for lower states (first steps chosen on PET-MAD-S v1.6.0, corrected to them), in the DFT code, 4 runs (105 to 106 atoms): 58 to 111 s each on one H100.", "r²SCAN+rVV10 points that relax a cluster, with the search for lower states, in the DFT code, 2 runs (106 atoms): 42 to 60 s each on one H100.", "RPBE points that relax a cluster, with the search for lower states (first steps chosen on PET-MAD-S v1.6.0, corrected to them), in the DFT code, 3 runs (105 to 106 atoms): 47 to 63 s each on one H100.", "PBEsol points that relax a cluster, with the search for lower states (first steps chosen on PET-MAD-S v1.6.0, corrected to them), in the DFT code, 3 runs (105 to 106 atoms): 37 to 42 s each on one H100.", "r²SCAN+rVV10 single points of a cluster lifted off its slab, with the search for lower states, in the DFT code, 2 runs (2 atoms): 13 to 19 s each on one H100.", "r²SCAN+rVV10 relaxation of a clean slab (104 atoms): 1,177 s on 16 vCPUs (AMD EPYC).", "test of whether clusters break a slab's bonds, on the learned potential PET-MAD-S v1.6.0 (108 atoms): 136 s on 4 vCPUs (AMD EPYC).", "test of whether clusters break a slab's bonds, on the learned potential PET-OMat-S v1.0.0 (108 atoms): 103 s on 4 vCPUs (AMD EPYC).", "drawing of a cluster's random starts, 14 runs (105 to 110 atoms): 2 to 4 s each on 4 vCPUs (AMD EPYC).", "r²SCAN+rVV10 points that relax a cluster, with the search for lower states (first steps chosen on PET-OMat-S v1.0.0, corrected to them), in the DFT code (105 atoms): 81 s on one H100.", "RPBE relaxation of a clean slab, 2 runs (104 atoms): 43 to 928 s each on 16 vCPUs (AMD EPYC, Intel Xeon).", "PBEsol relaxation of a clean slab, 2 runs (104 atoms): 40 to 689 s each on 16 vCPUs (AMD EPYC, Intel Xeon).", "r²SCAN+rVV10 single point of a clean slab, with the search for lower states, in the DFT code (104 atoms): 771 s on 16 vCPUs (AMD EPYC).", "r²SCAN+rVV10 states of a free atom in the DFT code (1 atoms): 23 s on 8 vCPUs (AMD EPYC).", "r²SCAN+rVV10 relaxation of a bulk metal in the DFT code (2 atoms): 10 s on 8 vCPUs (AMD EPYC).", "RPBE single point of a clean slab, with the search for lower states, in the DFT code (104 atoms): 477 s on 16 vCPUs (AMD EPYC).", "RPBE states of a free atom in the DFT code (1 atoms): 7 s on 8 vCPUs (AMD EPYC).", "RPBE relaxation of a bulk metal in the DFT code (2 atoms): 8 s on 8 vCPUs (AMD EPYC).", "PBEsol single point of a clean slab, with the search for lower states, in the DFT code (104 atoms): 476 s on 16 vCPUs (AMD EPYC).", "PBEsol states of a free atom in the DFT code (1 atoms): 11 s on 8 vCPUs (AMD EPYC).", "PBEsol relaxation of a bulk metal in the DFT code (2 atoms): 8 s on 8 vCPUs (AMD EPYC)."]}